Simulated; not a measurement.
{"series": "W in place of Nb at the dislocations of Nb", "what_changes": "the dislocation", "about": "These values are gathered from the members' own records, and the series may have further members that aren't given here. A pair of members is compared in the methods that have both. The methods disagree on it if two put it in opposite orders, each by more than any stated margin, and it's otherwise too close to tell if one is within that margin. Signs are counted likewise. A percentage is null where the mean size is within the margin. Agreement between methods doesn't show that they're right.", "quantities": [{"quantity": "the binding energy at the best place found, in eV (positive for attraction)", "methods_and_checks": ["Plane-wave PAW DFT, on periodic arrays of dislocations 1 to 4 nm apart. PBEsol relaxed the structures, or RPBE those of Fe, Co and Ni, and the other methods are single points. This kind of calculation narrowly missed its check against measurements. r²SCAN gave 9 of 13 bindings within a factor of 1.5 (median error 18%), while H in Al, N in Fe, O in Ta and Ag in Al were 36 to 70% too weak. Differences between like cases had 13 of 16 signs right, but a median error of 53%, where 50% was allowed. That covers only the hosts Al, Fe, Ni, Cu, Ag, Ta and W."], "members": [{"member": "1/2⟨111⟩ edge dislocation", "note": "Its record lists doubts.", "PBEsol": -0.07, "r²SCAN": -0.07, "RPBE": -0.06}, {"member": "1/2⟨111⟩ screw dislocation", "note": "Its record lists doubts.", "PBEsol": -0.02, "r²SCAN": -0.02, "RPBE": -0.01}, {"member": "1/2⟨111⟩ 71° mixed dislocation", "note": "Its record lists doubts.", "PBEsol": -0.01, "r²SCAN": 0.0, "RPBE": 0.0}], "agreement": {"margin": 0.03, "all methods": {"on_each_member's_sign": {"agree": 1, "disagree": 0, "too_close_to_tell": 2}, "on_each_pair's_order": {"agree": 2, "disagree": 0, "too_close_to_tell": 1}}, "r²SCAN against PBEsol": {"on_each_member's_sign": {"agree": 1, "disagree": 0, "too_close_to_tell": 2}, "on_each_pair's_order": {"agree": 2, "disagree": 0, "too_close_to_tell": 1}, "mean_difference": 0.00333, "mean_absolute_difference_as_percent_of_the_mean_size": 10.0, "mean_absolute_difference_in_changes_between_members_as_percent_of_their_mean_size": 16.7}, "RPBE against PBEsol": {"on_each_member's_sign": {"agree": 1, "disagree": 0, "too_close_to_tell": 2}, "on_each_pair's_order": {"agree": 2, "disagree": 0, "too_close_to_tell": 1}, "mean_difference": 0.01, "mean_absolute_difference_as_percent_of_the_mean_size": 30.0, "mean_absolute_difference_in_changes_between_members_as_percent_of_their_mean_size": 0.0}}}]}